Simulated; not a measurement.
{"formula": "Sr4Al3Sn", "space_group": "Pmm2", "property": "plasma frequency and Fermi velocity", "method": {"name": "r²SCAN", "program": "The DFT code and BoltzTraP2 26.3.1", "known_error": "In our tests on 28 metals, its plasma frequencies missed the measured ones by 13% in the median and were mostly too high, most of all in the magnets Fe and FeSn, at 1.7 and 2.6 times the measured."}, "notes": ["BoltzTraP2 interpolated the bands from 360 irreducible k-points. The sums over the Fermi surface are at 300 K, without spin–orbit coupling. The plasma frequency is Drude's, unscreened. All electrons are taken to have one mean free path λ, which isn't calculated. Correlations that make electrons heavier are left out.", "These are the figures of the magnetic order that is given, and can change much with that order."], "caution": "The crystal's structure or ground state is in some doubt; see the notes after the results.", "structure": {"cell": {"a": 4.546, "b": 4.945, "c": 12.115}, "sites": [["Sr", "1a", 0, 0, 0], ["Sr", "1b", 0, 0.5, 0.5014], ["Sr", "1c", 0.5, 0, 0.2842], ["Sr", "1d", 0.5, 0.5, 0.7815], ["Al", "1a", 0, 0, 0.6979], ["Al", "1b", 0, 0.5, 0.2091], ["Al", "1c", 0.5, 0, 0.5862], ["Sn", "1d", 0.5, 0.5, 0.072]], "relaxed_in": "r²SCAN", "starting_structure": "a guess, made by putting other elements into a known structure and scaling its cell"}, "values": {"plasma_frequency_eV": 2.32, "rms_fermi_velocity_1e5_m_per_s": 3.44, "resistivity_times_mean_free_path_1e-16_ohm_m2": 33.8, "lowest_plasma_frequency_eV": 1.23, "highest_plasma_frequency_eV": 2.81, "resistivity_times_mean_free_path_along_best_axis_1e-16_ohm_m2": 25.1, "resistivity_times_mean_free_path_along_worst_axis_1e-16_ohm_m2": 90.3, "spin_polarisation_of_current_percent": -17}, "ground_state": {"method": "r²SCAN", "program": "dft", "energy_above_hull_meV_per_atom": 80, "magnetic_order": "ferromagnetic", "kind_of_order_is_decided_in_this_method": false}, "notes_on_the_results": {"notes": ["The plasma frequency is 2.81 eV along b, 2.60 along a and 1.23 along c, with a root mean square of 2.32.", "The resistivity times λ is 25.1 × 10⁻¹⁶ Ω m² along b, 26.5 along a and 90.3 along c, with a harmonic mean of 33.8.", "The mean plasma frequency is 1.49 eV for the majority spin and 1.78 eV for the minority spin, which add in squares. In these sums the two spins have 0.31 and 0.29 states per eV and atom, with root-mean-square velocities of 3.08 and 3.79 × 10⁵ m/s. With one relaxation time, the current's spin polarisation is 17%, in favour of the minority spin.", "The remaining notes are on the crystal's structure and ground state.", "The magnetic order is undecided, since no order with opposed spins was tried. DFT often gives a metal weak moments that the real one lacks, so this one's may not be real."]}, "run_times": {"this_property": ["r²SCAN single point with band energies, 5 runs (8 atoms, 336 k-points, spin-polarised): from 19 s (bands at 64 k-points) to 49 s (bands at 320 k-points) on 16 vCPUs (AMD EPYC), summing to 2.8 min.", "BoltzTraP2, band interpolation and Boltzmann transport, 3 runs (8 atoms, 11 bands): from 4 s (360 irreducible k-points) to 5 s (150 irreducible k-points) on 4 vCPUs (AMD EPYC), summing to 14 s.", "Together these used 46 vCPU-minutes."]}}